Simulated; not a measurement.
{"formula": "La2WN4", "space_group": "Fddd", "property": "orbital make-up of the electronic states", "method": {"name": "r²SCAN, with Löwdin's projections of the states", "program": "our DFT code", "known_error": "In our tests on 61 crystals, our DFT code and VASP agreed within 0.05 eV on a centre and 1 point on a share nine times in ten, but another choice of orbitals often changes a share by 10 to 60% of itself, and typically moves a centre by 0.1 eV, or by 0.3 for an early metal's d and 0.7 for a metal's p."}, "notes": ["Our DFT code projects the states on free atoms' orbitals, made orthogonal by Löwdin's method, and our own script averages over energy, so counts and shares are approximate.", "A shell's centre is the mean energy of the middle 80% of its filled states, over all its element's atoms, and its marks are the means around their 10% and 90% points. Its count includes its share of the bonds, so a formally empty shell has one too.", "What a shell has below the lowest energy that is counted, as in the 2s bands of N, O and F, is left out, so its count can be short.", "Energies are from the valence-band top, and states are counted down to −12 eV. A shell may have gaps between its marks, so its centre is a mean and needn't be a level. Weight in a distant band can pull a mark far out, and the centre too.", "The shares of the highest filled and the lowest empty state are means over any states that are degenerate with them. Those within 0.3 eV can differ, since a flatter band nearby can outweigh that state.", "The rest of the states lies in shells that aren't named, such as most elements' outer s, or in no orbital, as between the atoms. Most metals' empty p shells aren't projected on, so their neighbours' counts and shares take in part of that weight.", "The d shell of La is wide enough to take in part of the neighbours' states, so its weight in the filled states can be too high.", "The f shell of La is empty in the free atom, so its count is mixed in from other states, and its weight in the filled states depends much on the projection.", "r²SCAN puts the empty f levels of La too low, so their share of the lowest empty states can be too high.", "These states are calculated without spin–orbit coupling, which would split W 5d.", "The remaining notes are on the crystal's structure and ground state.", "The gap in r²SCAN is typically 20 to 30% too narrow, by our tests."], "structure": {"origin_choice": 2, "cell": {"a": 6.758, "b": 10.691, "c": 13.222}, "sites": [["La", "16f", 0.125, 0.4369, 0.125], ["W", "8a", 0.125, 0.125, 0.125], ["N", "32h", 0.0324, 0.2631, 0.4477]], "relaxed_in": "r²SCAN", "starting_structure": "a guess, made by putting other elements into another crystal's structure, and relaxing or resizing it with learned potentials"}, "values": {"filled_shells": {"La 5d": {"electrons_per_atom": 1.4, "centre_eV": -2.26, "lower_mark_eV": -3.7, "upper_mark_eV": -0.7}, "La 4f": {"electrons_per_atom": 0.2, "centre_eV": -1.34, "lower_mark_eV": -3.2, "upper_mark_eV": -0.3}, "W 5d": {"electrons_per_atom": 3.6, "centre_eV": -3.25, "lower_mark_eV": -5.0, "upper_mark_eV": -2.4}, "N 2p": {"electrons_per_atom": 4.0, "centre_eV": -1.94, "lower_mark_eV": -3.6, "upper_mark_eV": -0.4}}, "shares_within_0.3_eV_of_the_valence_band_top_percent": {"N 2p": 86, "La 5d": 4, "La 4f": 4, "W 5d": 1, "the rest": 5}, "shares_within_0.3_eV_of_the_conduction_band_bottom_percent": {"La 5d": 48, "W 5d": 22, "N 2p": 11, "La 4f": 7, "the rest": 13}, "shares_of_the_highest_filled_state_percent": {"N 2p": 88, "La 4f": 4, "La 5d": 4, "the rest": 4}, "shares_of_the_lowest_empty_state_percent": {"La 5d": 51, "W 5d": 22, "N 2p": 7, "La 4f": 5, "the rest": 15}}, "ground_state": {"method": "r²SCAN", "program": "our DFT code", "energy_above_hull_meV_per_atom": 0, "magnetic_order": "none"}, "run_times": {"this_property": ["Our DFT code, r²SCAN single point with density of states (14 atoms, 5×5×5 k-mesh, 11×11×11 k-mesh for the density of states): 21 s on 16 vCPUs (AMD EPYC)."]}}